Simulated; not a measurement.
{"property": "ideal tensile strength", "host": "Cu", "host_structure": "fcc", "load": "tension along [1 1 0]", "guest": "Os on 1 of 16 Cu sites", "cell": "Cu15Os", "series": ["The ideal strength of fcc Cu in tension along [1 1 0], with a guest on 1 of 16 Cu sites", "The ideal strength of fcc Cu in tension along [1 1 0], by its share of Os on Cu sites"], "definition": "The crystal is stretched along [1 1 0], which is z, with its atoms and the other five stresses relaxed. The x axis is along [0 0 1]. The guests form an ordered, neutral superlattice, whether or not so much would dissolve. Its planes of guests can set the peak, so a random solution's strength may be quite different. The ideal strength is the first peak of the true stress against the engineering strain, along a path that keeps the cell's periodicity and the symmetry that the load leaves. It is an upper bound for a crystal with no defects, and real ones usually fail far below it.", "method": "r²SCAN, PBEsol and RPBE each relaxed the crystal and followed its own path, in VASP 6.6.1 (a patched build), in a cell of 16 atoms with 729 k-points and Methfessel–Paxton smearing of 0.5 eV. All values are from plane waves to 600 eV and the PAW datasets Cu_GW and Os_sv_GW. Stresses were corrected for the basis's Pulay stress. An optimiser of ours relaxed whatever the load's symmetry leaves free, until what was left should change the stress by about 1% or 0.02 GPa, though a point, even the peak, can be some 6% high where the crystal is about to give way. The highest point was then nudged, within that symmetry, and relaxed again more tightly. A fall of under 2% or 0.12 GPa isn't counted as a peak. The peak is the highest calculated point, so its strain can be off by half a step, and its stress can be about 2% low. The runs had no spin. With no load, the cell was also relaxed from a shake, which found nothing over 0.015 eV lower. The pure host's path, on its own usual k-mesh, was tested near its highest stress, and further back if it was unstable there. The test took the phonons by finite displacements (Phonopy), at the 32 wavevectors of a supercell of 32 atoms with 288 k-points, and long waves in every direction from the elastic constants under that stress. It misses instabilities at other wavevectors, and any that has healed by that strain. Wavevectors are in the conventional cell's reciprocal vectors. There is no spin–orbit coupling, zero-point motion or temperature.", "known_errors": "Values of this sort haven't been checked against measurements. In a sample of cases, a finer k-mesh with less smearing moved most peaks by under 1%, but several metals' by up to 7%. Where a curve pauses, the mesh can also decide whether that pause counts as the first peak, and so change the value severalfold. Single points in a second code, our DFT code, on the same structures gave most peak stresses within 2%, and all over 1 GPa within 6%. A metal's first slope is less certain than its peak. In tests of a metal with a guest, the finer mesh moved changes from the pure host of under 20% by up to 2 percentage points, so a smaller change means little.", "doubts": ["Some of these results are doubtful; see the notes after them."], "peak_stress_GPa": {"r2SCAN": 5.11, "PBEsol": 5.44, "RPBE": 4.43}, "strain_at_the_peak_percent": {"r2SCAN": 6.7, "PBEsol": 7.0, "RPBE": 7.5}, "how_the_path_ends": {"r2SCAN, PBEsol and RPBE": "The stress passes through a smooth peak."}, "earlier_instability": "Whether a distortion that the path forbids sets in earlier wasn't tested. In r²SCAN, in the pure host, no tested phonon or long wave is clearly unstable at a strain of 6.2%, where the stress is 98% of its highest.", "pure_host_peak_stress_on_the_same_k_points_GPa": {"r2SCAN": 5.43, "PBEsol": 5.67, "RPBE": 4.43}, "agreement_on_the_change": "A method is within 2 percentage points of zero, so the sign is unsure. The methods span 5.8 percentage points, or 174% of their mean size.", "unstrained_crystal": {"space_group": "Im-3m (229)", "conventional_cell_to_which_the_indices_refer_as_a_mean_over_the_supercell": {"r2SCAN": {"a_ang": 3.597}, "PBEsol": {"a_ang": 3.586}, "RPBE": {"a_ang": 3.689}}, "volume_that_the_guest_adds_good_to_about_1_r2SCAN_ang3": 3.6, "structure_r2SCAN": {"cell_ang": [[3.597, 0.0, 5.086], [3.597, -5.086, 0.0], [3.597, 5.086, 0.0]], "atoms_ang": ["Cu 1.811 1.281 1.281", "Cu 3.597 2.543 2.543", "Cu 5.382 3.805 3.805", "Cu 1.811 -1.281 1.281", "Cu 3.597 0.000 2.524", "Cu 5.408 1.281 3.805", "Cu 3.597 2.524 0.000", "Cu 3.597 -2.543 2.543", "Cu 5.408 -1.281 3.805", "Cu 3.597 0.000 0.000", "Cu 5.382 1.281 1.281", "Cu 5.382 -3.805 3.805", "Cu 3.597 -2.524 0.000", "Cu 5.382 -1.281 1.281", "Cu 7.193 0.000 2.562", "Os 0.000 0.000 0.000"]}}, "path_r2SCAN": {"columns": ["strain_percent", "stress_GPa", "energy_meV_per_atom", "volume_change_percent", "strain_along_x_percent", "strain_along_y_percent", "the_Cu–Cu_bond_that_stretches_most_ang"], "rows": ["0.0 | -0.03 | 0.0 | 0.0 | 0.0 | 0.0 | 2.524", "1.0 | 1.43 | 0.5 | 0.3 | -0.9 | 0.2 | 2.556", "2.5 | 3.12 | 3.0 | 0.7 | -2.3 | 0.5 | 2.604", "5.0 | 4.8 | 10.2 | 1.1 | -4.8 | 1.2 | 2.686", "6.2 | 5.08 | 14.6 | 1.2 | -6.3 | 1.7 | 2.727", "6.7 | 5.11 | 16.2 | 1.3 | -6.9 | 1.9 | 2.741", "7.5 | 5.03 | 19.0 | 1.3 | -7.9 | 2.3 | 2.766", "10.0 | 3.4 | 26.4 | 1.0 | -12.2 | 4.6 | 2.846"]}, "path_PBEsol_strain_percent_and_stress_GPa": "0.0 -0.02; 1.0 1.46; 2.5 3.22; 5.0 5.05; 6.2 5.4; 7.0 5.44; 7.5 5.44; 8.1 5.28; 8.8 5.02; 10.0 4.07", "path_RPBE_strain_percent_and_stress_GPa": "0.0 -0.02; 1.0 1.19; 2.5 2.6; 5.0 4.04; 6.2 4.36; 7.5 4.43; 8.1 4.35; 8.8 4.15; 10.0 3.58", "at_the_highest_stress_r2SCAN": {"space_group": "Fmmm (69)", "stresses_xx_yy_zz_yz_xz_xy_GPa_tension_positive": [-0.01, -0.01, 5.11, 0.0, 0.0, 0.0], "bonds_in_the_cell_with_their_lengths_unstrained_and_here_ang": ["2 Cu–Cu: 2.52 to 2.74", "4 Cu–Cu: 2.56 to 2.75", "4 Cu–Cu: 2.54 to 2.71", "4 Cu–Cu: 2.52 to 2.68", "2 Cu–Os: 2.56 to 2.69", "2 Cu–Cu: 2.52 to 2.59", "4 Cu–Cu: 2.56 to 2.62", "8 more sets", "8 Cu–Cu: 2.54 to 2.51", "8 Cu–Cu: 2.52 to 2.48", "8 Cu–Cu: 2.56 to 2.51"], "structure": {"cell_ang": [[3.349, 0.0, 5.427], [3.349, -5.185, 0.0], [3.349, 5.185, 0.0]], "atoms_ang": ["Cu 1.700 1.308 1.373", "Cu 3.349 2.593 2.714", "Cu 4.998 3.877 4.054", "Cu 1.700 -1.308 1.373", "Cu 3.349 0.000 2.741", "Cu 5.049 1.308 4.054", "Cu 3.349 2.594 0.000", "Cu 3.349 -2.593 2.714", "Cu 5.049 -1.308 4.054", "Cu 3.349 0.000 0.000", "Cu 4.998 1.308 1.373", "Cu 4.998 -3.877 4.054", "Cu 3.349 -2.594 0.000", "Cu 4.998 -1.308 1.373", "Cu 6.698 0.000 2.686", "Os 0.000 0.000 0.000"]}}, "notes_on_the_results": {"doubts": ["At the highest stress, r²SCAN has a state with moments of up to 0.41 μB that is 0.3 meV an atom lower. On the same structure its stress is about 5.19 GPa, against 5.11 without spin."]}, "run_times": ["r²SCAN relaxation of the crystal, in VASP, 2 runs (1 atoms): 19 to 227 s each on 16 vCPUs (AMD EPYC).", "r²SCAN relaxations of the crystal with its guest, in VASP (16 atoms): 1,068 s on 32 vCPUs (Intel Xeon).", "r²SCAN relaxations along the path, in VASP, 4 runs (16 atoms): 1,279 to 2,167 s each on 32 vCPUs (AMD EPYC, Intel Xeon).", "r²SCAN relaxations along the path, in VASP, 3 runs (1 atoms): 494 to 1,448 s each on 16 vCPUs (AMD EPYC).", "r²SCAN phonons and stiffness of the unstrained crystal, in VASP (32 atoms): 7,975 s on 32 vCPUs (AMD EPYC).", "r²SCAN phonons and stiffness of the strained crystal, in VASP (32 atoms): 3,327 s on 32 vCPUs (AMD EPYC).", "r²SCAN single point at the peak, and a trial of moments, in VASP (16 atoms): 1,171 s on 32 vCPUs (AMD EPYC).", "PBEsol relaxation of the crystal, in VASP (16 atoms): 249 s on 32 vCPUs (Intel Xeon).", "PBEsol relaxations along the path, in VASP, 4 runs (16 atoms): 1,200 to 1,713 s each on 32 vCPUs (AMD EPYC, Intel Xeon).", "PBEsol relaxation of the crystal, in VASP (1 atoms): 31 s on 16 vCPUs (AMD EPYC).", "PBEsol relaxations along the path, in VASP (1 atoms): 369 s on 16 vCPUs (AMD EPYC).", "RPBE relaxation of the crystal, in VASP (16 atoms): 298 s on 32 vCPUs (AMD EPYC).", "RPBE relaxations along the path, in VASP, 3 runs (16 atoms): 1,316 to 1,446 s each on 32 vCPUs (AMD EPYC, Intel Xeon).", "RPBE relaxation of the crystal, in VASP (1 atoms): 19 s on 16 vCPUs (AMD EPYC).", "RPBE relaxations along the path, in VASP (1 atoms): 271 s on 16 vCPUs (AMD EPYC)."]}